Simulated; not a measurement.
{"series": "Single impacts of Ar on bare MgO(100), along the normal, aimed at point 2 of an evenly scattered sequence", "what_changes": "the impact's energy", "about": "These values are gathered from the members' own records, and the series may have further members that aren't given here. A pair of members is compared in the methods that have both. The methods disagree on it if two put it in opposite orders, each by more than any stated margin, and it's otherwise too close to tell if one is within that margin. Signs are counted likewise. A percentage is null where the mean size is within the margin. Agreement between methods doesn't show that they're right.", "quantities": [{"quantity": "the share of its energy that the projectile takes away, in %", "methods_and_checks": ["Each value is from one trajectory of a neutral atom into a slab at rest, by Born–Oppenheimer dynamics in VASP in the functional that is named. It hasn't been checked against measurements. The periodic cells are small, which can change what leaves and the damage. Such cells were tested against much larger ones with Ar, on a learned potential. Where either cell lost an atom off its top, both lost as many in about 70%. The counts of broken bonds differed by 28% of their mean. Bonds are judged by distance."], "members": [{"member": "25 eV", "note": "In r²SCAN: The Ar is reflected, and keeps 6.24 eV (25.0% of its energy). Nothing else leaves within 233 fs. No bond is left broken or new. Its own record lists a doubt.", "r²SCAN": 25.0}, {"member": "50 eV", "note": "In r²SCAN: The Ar is reflected, and keeps 1.47 eV (2.9% of its energy). Knocked off the top: Mg. Once relaxed, atoms of the slab that have moved by over 1 Å: 2 O (the deepest began 2.1 Å beneath the host's top), of which 2 took a like atom's place. The furthest move is 2.96 Å. Bonds between its remaining atoms that are broken: 8 Mg–O. New ones: 6 Mg–O and 1 O–O (1.43 to 2.09 Å).", "r²SCAN": 2.9}]}, {"quantity": "the projectile's greatest depth beneath the host's highest atom, in Å", "methods_and_checks": ["Each value is from one trajectory of a neutral atom into a slab at rest, by Born–Oppenheimer dynamics in VASP in the functional that is named. It hasn't been checked against measurements."], "members": [{"member": "25 eV", "note": "Its own record lists a doubt.", "r²SCAN": -0.29}, {"member": "50 eV", "r²SCAN": 1.23}]}, {"quantity": "the greatest kinetic energy of any of the slab's atoms, in eV", "methods_and_checks": ["Each value is from one trajectory of a neutral atom into a slab at rest, by Born–Oppenheimer dynamics in VASP in the functional that is named. It hasn't been checked against measurements."], "members": [{"member": "25 eV", "note": "Its own record lists a doubt.", "r²SCAN": 6.14}, {"member": "50 eV", "r²SCAN": 13.0}]}, {"quantity": "the potential energy at the step with the greatest force on the projectile, in eV", "methods_and_checks": ["Single points in VASP on structures from one r²SCAN trajectory for each member, counted from the slab at rest and the projectile far away. All the methods share those structures, and what an impact leaves is partly chance, so their agreement doesn't make a jump between members a trend. No such energy has been checked against a measurement."], "members": [{"member": "25 eV", "note": "Its own record lists a doubt.", "r²SCAN": 9.47, "r²SCAN+rVV10": 9.3, "PBEsol": 8.97, "RPBE": 10.05}, {"member": "50 eV", "r²SCAN": 16.57, "r²SCAN+rVV10": 16.38, "PBEsol": 15.7, "RPBE": 17.12}], "agreement": {"margin": 0.2, "all methods": {"on_each_member's_sign": {"agree": 2, "disagree": 0}, "on_each_pair's_order": {"agree": 1, "disagree": 0}}, "r²SCAN+rVV10 against r²SCAN": {"on_each_member's_sign": {"agree": 2, "disagree": 0}, "on_each_pair's_order": {"agree": 1, "disagree": 0}, "mean_difference": -0.18, "mean_absolute_difference_as_percent_of_the_mean_size": 1.4, "mean_absolute_difference_in_changes_between_members_as_percent_of_their_mean_size": 0.3}, "PBEsol against r²SCAN": {"on_each_member's_sign": {"agree": 2, "disagree": 0}, "on_each_pair's_order": {"agree": 1, "disagree": 0}, "mean_difference": -0.685, "mean_absolute_difference_as_percent_of_the_mean_size": 5.3, "mean_absolute_difference_in_changes_between_members_as_percent_of_their_mean_size": 5.2}, "RPBE against r²SCAN": {"on_each_member's_sign": {"agree": 2, "disagree": 0}, "on_each_pair's_order": {"agree": 1, "disagree": 0}, "mean_difference": 0.565, "mean_absolute_difference_as_percent_of_the_mean_size": 4.3, "mean_absolute_difference_in_changes_between_members_as_percent_of_their_mean_size": 0.4}}}]}